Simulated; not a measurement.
{"formula": "LaPt2Al4", "space_group": "Pnma", "property": "Bader charges", "method": {"name": "r²SCAN, with Bader's analysis of the density", "program": "our DFT code", "known_error": "In our tests on over 100 crystals, our DFT code's and VASP's mean charges of an element differed by 0.01 e in the median, and by about 0.3 e at most, in perchlorates, where our DFT code's match a calculation with all the electrons."}, "notes": ["Sites are numbered by element in the order of the structure's list, and are given only where an element's atoms differ by 0.05 e or more.", "A Bader charge is not an oxidation state: in a salt it's usually smaller, and in an alloy it also counts how the atoms share the space.", "Our own script averages the atoms' charges, and gives any maximum of the density on a bond between two like atoms of a non-metal or metalloid to those atoms.", "Electrons between the atoms, as in an electride, count as an atom's unless the density has a maximum there.", "The values leave out spin–orbit coupling."], "values": {"mean_charges_e": {"La": 1.54, "Pt": -3.79, "Al": 1.51}, "charges_of_unlike_sites_e": {"Pt1": -4.06, "Pt2": -3.52, "Al1": 1.83, "Al2": 1.47, "Al3": 1.83, "Al4": 0.9}, "mean_basin_volumes_Å3": {"La": 22.8, "Pt": 35.4, "Al": 9.4}}, "structure": {"cell": {"a": 17.334, "b": 4.229, "c": 7.157}, "sites": [["La", "4c", 0.1157, 0.25, 0.0133], ["Pt", "4c", 0.2346, 0.25, 0.5461], ["Pt", "4c", 0.4622, 0.25, 0.8294], ["Al", "4c", 0.0948, 0.25, 0.4969], ["Al", "4c", 0.2968, 0.25, 0.2325], ["Al", "4c", 0.3105, 0.25, 0.8484], ["Al", "4c", 0.4584, 0.25, 0.2111]], "relaxed_in": "r²SCAN", "starting_structure": "a guess, made by putting other elements into another crystal's structure, and relaxing or resizing it with learned potentials"}, "ground_state": {"method": "r²SCAN", "program": "our DFT code", "energy_above_hull_meV_per_atom": 0, "magnetic_order": "none"}, "run_times": {"this_property": ["Our DFT code, r²SCAN single point with Bader charges (28 atoms, 160 k-points): 63 s on 16 vCPUs (AMD EPYC)."]}}